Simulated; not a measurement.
{"formula": "Ba2YGaS5", "space_group": "P-1", "property": "dielectric response", "method": {"name": "r²SCAN perturbation theory for the field, and r²SCAN+rVV10 finite displacements for the vibrations, at 0 K", "program": "dft", "known_error": "In our tests against measurements, in r²SCAN, electronic permittivities of main-group and closed-shell compounds were typically 4% too high (65 crystals), and static ones under 20 were 4% off (85, mostly measured at room temperature)."}, "notes": ["The indices and the reflectance, at normal incidence, hold well below the gap and above the vibrations, and the polarisability is by Clausius and Mossotti's relation. A single permittivity is a mean over directions, and the single index and the reflectance follow from the mean electronic permittivity. The principal indices are listed lowest first, and the birefringence is their spread.", "Tensors have x along a and y in the plane of a and b, and a Born tensor is that of the atom at its site's listed position, with a row for each direction of the field. An element's sites are numbered in the structure's order.", "The listed frequencies are harmonic, at Γ and transverse, with each degenerate set given once. Stability away from Γ wasn't calculated.", "The remaining notes are on the crystal's structure and ground state.", "The gap in r²SCAN+rVV10 is typically 20 to 30% too narrow, by our tests."], "values": {"static_permittivity": 11.9, "electronic_permittivity": 4.97, "ionic_permittivity": 6.9, "refractive_index": 2.23, "principal_refractive_indices": [2.201, 2.223, 2.262], "birefringence": 0.061, "reflectance_below_the_gap": 0.145, "electronic_polarisability_Å3_per_formula_unit": 31.9, "static_permittivity_tensor": [[11.7, -0.3, 0.1], [-0.3, 12.3, 0.1], [0.1, 0.1, 11.6]], "electronic_permittivity_tensor": [[4.87, -0.08, -0.01], [-0.08, 5.09, 0], [-0.01, 0, 4.94]], "born_charges_e": [{"site": "Ba1", "mean": 2.68, "tensor": [[3.03, 0.02, -0.05], [0.13, 2.41, -0.09], [-0.19, -0.21, 2.6]]}, {"site": "Ba2", "mean": 2.81, "tensor": [[2.82, 0.18, -0.27], [0.07, 2.88, 0.03], [-0.32, 0.07, 2.74]]}, {"site": "Y", "mean": 3.45, "tensor": [[2.8, -0.48, -0.03], [-0.48, 4.2, -0.02], [0.09, 0.01, 3.36]]}, {"site": "Ga", "mean": 2.28, "tensor": [[2.19, -0.08, 0.1], [-0.08, 2.39, -0.01], [0.22, 0.06, 2.27]]}, {"site": "S1", "mean": -2.03, "tensor": [[-1.93, 0, 0.14], [0.01, -1.94, 0.06], [0.11, 0.04, -2.22]]}, {"site": "S2", "mean": -2.47, "tensor": [[-2.51, 0.12, -0.29], [0.13, -3.08, -0.15], [-0.33, -0.13, -1.83]]}, {"site": "S3", "mean": -2.31, "tensor": [[-2.17, 0.15, 0.11], [0.13, -2.41, 0.07], [0.06, 0.04, -2.36]]}, {"site": "S4", "mean": -2.2, "tensor": [[-1.85, -0.34, 0.21], [-0.41, -2.48, -0.14], [0.24, -0.03, -2.28]]}, {"site": "S5", "mean": -2.21, "tensor": [[-2.36, 0.43, 0.08], [0.5, -1.98, 0.26], [0.14, 0.16, -2.29]]}], "infrared_active_frequencies_cm-1": [61, 73, 83, 91, 109, 113, 121, 127, 143, 161, 169, 178, 185, 190, 209, 218, 232, 239, 251, 277, 300, 336, 341, 380], "permittivity_that_each_adds": [0.25, 0.43, 0.07, 0.41, 0.34, 0.14, 0.76, 0.71, 0.01, 0.08, 0.23, 0.24, 0.06, 0.39, 1.05, 0.08, 0.04, 0.69, 0.42, 0.09, 0.13, 0.09, 0.13, 0.07], "other_optical_frequencies_cm-1": [58, 63, 73, 77, 84, 94, 99, 112, 114, 129, 133, 151, 168, 174, 178, 192, 204, 220, 229, 239, 242, 256, 280, 305, 337, 344, 377], "highest_polar_longitudinal_frequency_cm-1": 392}, "structure": {"cell": {"a": 7.045, "b": 8.379, "c": 9.061, "alpha": 103.61, "beta": 103.15, "gamma": 107.5}, "sites": [["Ba", "2i", 0.1306, 0.4755, 0.2878], ["Ba", "2i", 0.1659, 0.9916, 0.2967], ["Y", "2i", 0.4964, 0.2293, 0.9976], ["Ga", "2i", 0.3047, 0.3712, 0.6876], ["S", "2i", -0.0052, 0.2429, 0.4949], ["S", "2i", 0.209, 0.9119, 0.9469], ["S", "2i", 0.2153, 0.4079, 0.9239], ["S", "2i", 0.4819, 0.6478, 0.6893], ["S", "2i", 0.4876, 0.1892, 0.6866]], "relaxed_in": "r²SCAN+rVV10", "starting_structure": "a guess, made by putting other elements into another crystal's structure, and relaxing or resizing it with learned potentials"}, "ground_state": {"method": "r²SCAN+rVV10", "program": "dft", "energy_above_hull_meV_per_atom": 0, "magnetic_order": "none"}, "notes_on_the_results": {"notes": ["Of the 6.90 that the ions add to the mean permittivity, 1.05 comes from the vibration at 209 cm⁻¹ (kinetic energy 78% S), 0.76 from that at 121 cm⁻¹ (35% Ba, 32% Ga and 27% S) and 0.71 from that at 127 cm⁻¹ (37% Ga, 28% S, 25% Ba and 10% Y). The lowest vibration that adds 0.1 or more is at 61 cm⁻¹ (91% Ba), and adds 0.25. The polar vibrations' mean frequency, weighted by what each adds and taken over inverse squares, is 128 cm⁻¹.", "The lowest optical vibration's kinetic energy is 91% Ba, and the highest one's 71% S and 29% Ga.", "The structure's symmetry forbids piezoelectricity."]}, "run_times": {"this_property": ["r²SCAN+rVV10 finite-difference Γ-point phonons with their ground state (18 atoms, 36 k-points): 8.1 min on 16 vCPUs (AMD EPYC).", "r²SCAN DFPT permittivity and Born charges with their ground state (18 atoms, 36 k-points, further k-points of its own for the field's response): 1.9 min on 16 vCPUs (Intel Xeon).", "Together these used 2.7 vCPU-hours."]}}